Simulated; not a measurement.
{"material": "amorphous Ge₃₂Sb₁₁Te₃₀.₂Se₂₆.₈", "family": "chalcogenide glasses", "design": {"Ge": 32, "As": 0, "Sb": 11, "Si": 0, "Ga": 0, "chalcogens": {"Te": 53, "Se": 47}}, "nominal_atomic_percent": {"Ge": 32, "Sb": 11, "Te": 30.21, "Se": 26.79}, "method": "One small cell of this glass, which a learned potential quenched from the melt. r²SCAN-D3 in the DFT code relaxed the atoms without spin, in a cell whose volume the potential had set, and HSE06 was run on the result. A gap lies between a cell's highest filled and lowest empty levels at Γ. The gap without tail states leaves about four orbitals per hundred atoms out of each band. The formation energy is from the elements' crystals, with no correction. The quench is many orders of magnitude faster than any real melt's, and the glass has no hydrogen or pores, so a deposited film may be denser or lighter. This composition may crystallise or unmix when it is really melted. In tests r²SCAN-D3 lowered the potential's resting cells by 20 to 75 meV/atom, so the potential's structures are approximate.", "check_against_measurements": "None of these values has been checked against measurements.", "atoms_in_the_cell": {"Ge": 25, "Sb": 8, "Se": 21, "Te": 24}, "shows_crystalline_order": false, "formation_energy_ev_per_atom": -0.065, "r2scan_gap_ev": 0.757, "r2scan_gap_without_tail_states_ev": 1.187, "hse06_gap_ev": 1.108, "hse06_gap_without_tail_states_ev": 1.547, "relaxation": {"converged": true, "steps": 14, "energy_change_ev": -2.016, "largest_force_left_ev_per_angstrom": 0.049}, "structure_from_the_learned_potential": {"cubic_cell_side_angstrom": 13.471, "positions_angstrom": {"Ge": [[12.987, 10.65, 5.498], [12.539, 6.983, 7.465], [3.49, 4.641, 13.141], [7.803, 3.526, 12.535], [11.67, 0.636, 2.211], [3.147, 7.677, 2.824], [7.017, 4.424, 6.965], [0.828, 5.034, 10.214], [11.472, 9.212, 9.294], [3.645, 12.854, 10.387], [0.078, 9.547, 1.356], [10.009, 3.705, 2.244], [6.133, 2.272, 2.008], [8.54, 1.578, 9.326], [2.607, 1.116, 3.202], [5.869, 13.075, 7.641], [4.122, 11.005, 13.167], [10.723, 9.549, 11.719], [10.839, 3.998, 8.662], [12.806, 3.578, 4.139], [0.757, 1.448, 8.604], [0.263, 13.149, 4.757], [4.839, 5.316, 10.984], [5.649, 7.704, 5.586], [5.68, 10.132, 4.754]], "Sb": [[9.542, 12.066, 6.113], [0.668, 12.431, 12.21], [5.005, 4.447, 3.345], [9.687, 8.607, 4.104], [11.867, 2.234, 11.782], [8.068, 11.674, 12.419], [3.848, 7.914, 8.869], [6.708, 0.933, 5.435]], "Se": [[4.94, 10.942, 10.766], [0.243, 8.27, 9.09], [11.816, 1.256, 4.715], [4.707, 1.09, 9.145], [6.236, 7.672, 7.912], [0.941, 7.247, 2.077], [2.134, 0.986, 5.534], [8.545, 2.415, 6.688], [7.979, 11.48, 1.61], [10.711, 11.865, 12.267], [11.625, 11.168, 7.539], [0.826, 13.173, 2.314], [10.608, 4.719, 4.277], [10.316, 7.357, 8.212], [11.507, 4.693, 10.997], [3.146, 13.4, 12.724], [4.813, 7.681, 11.262], [9.17, 1.597, 12.229], [12.219, 3.082, 1.465], [8.418, 9.736, 6.096], [5.74, 2.44, 13.116]], "Te": [[1.471, 2.526, 11.031], [11.41, 1.272, 9.06], [1.658, 9.779, 12.515], [1.296, 6.07, 12.663], [8.633, 1.503, 2.529], [12.944, 7.902, 5.087], [3.418, 5.078, 8.756], [13.2, 4.45, 7.286], [4.333, 11.117, 6.922], [7.524, 9.059, 2.202], [8.732, 5.333, 0.694], [4.837, 2.98, 5.996], [4.921, 0.006, 2.711], [3.26, 6.616, 5.242], [11.073, 11.101, 3.569], [3.506, 10.218, 3.042], [4.888, 6.551, 1.134], [7.463, 5.957, 4.624], [8.074, 12.349, 8.891], [7.367, 4.761, 10.293], [2.416, 3.55, 2.277], [11.613, 8.073, 0.175], [1.259, 12.239, 9.383], [8.18, 8.992, 11.631]]}}, "structure_relaxed_by_dft": {"cubic_cell_side_angstrom": 13.471, "positions_angstrom": {"Ge": [[13.287, 10.16, 5.557], [12.43, 6.731, 7.451], [3.292, 4.461, 13.468], [7.772, 3.337, 12.365], [11.728, 0.739, 2.37], [3.097, 7.99, 2.858], [7.262, 4.587, 7.154], [0.814, 4.947, 10.27], [11.646, 8.926, 9.418], [3.933, 12.728, 10.416], [0.188, 9.748, 1.095], [9.817, 3.606, 2.17], [6.069, 2.609, 1.934], [8.479, 1.344, 9.192], [2.415, 1.67, 3.501], [5.783, 13.093, 7.449], [4.161, 10.232, 12.858], [10.77, 9.506, 11.743], [10.736, 3.887, 8.765], [12.525, 3.688, 4.477], [0.734, 1.393, 8.669], [0.166, 13.277, 5.092], [4.693, 5.205, 11.138], [5.768, 8.192, 5.529], [5.788, 10.593, 4.595]], "Sb": [[9.892, 11.703, 6.188], [0.897, 12.322, 12.09], [4.906, 4.811, 3.611], [9.832, 8.575, 3.603], [11.731, 2.056, 11.829], [8.066, 11.589, 12.023], [4.024, 8.225, 8.995], [6.61, 1.263, 5.421]], "Se": [[5.139, 10.726, 10.519], [0.328, 7.945, 9.015], [11.604, 1.313, 4.858], [5.119, 1.01, 9.386], [6.322, 7.939, 7.866], [0.874, 7.633, 2.2], [1.929, 1.408, 5.805], [8.583, 2.419, 6.776], [7.413, 11.525, 1.092], [10.778, 11.837, 12.071], [11.865, 10.871, 7.79], [0.807, 0.116, 2.545], [10.311, 4.811, 4.123], [10.317, 7.113, 8.561], [11.396, 4.494, 11.108], [3.415, 12.921, 12.771], [4.968, 7.67, 11.363], [9.158, 1.419, 12.247], [12.025, 3.063, 1.333], [8.841, 9.373, 5.891], [5.806, 2.163, 13.024]], "Te": [[1.515, 2.343, 11.006], [11.317, 1.149, 8.962], [1.517, 9.517, 12.077], [1.384, 6.054, 12.58], [8.459, 1.387, 2.496], [12.78, 7.479, 5.064], [3.394, 5.349, 8.804], [13.089, 4.209, 7.293], [4.091, 11.275, 6.795], [7.434, 9.15, 2.049], [8.506, 5.185, 0.597], [4.925, 3.324, 6.424], [4.637, 0.519, 2.833], [3.393, 6.913, 5.283], [11.512, 10.94, 3.595], [3.621, 10.49, 2.92], [4.709, 6.555, 1.23], [7.472, 6.421, 4.599], [8.05, 12.126, 8.5], [7.308, 4.685, 10.175], [2.109, 4.137, 2.858], [11.625, 8.154, 0.26], [1.561, 12.213, 9.29], [8.305, 8.85, 11.377]]}}, "run_times": ["a learned potential's quench at 0.5 K/ps in LAMMPS, 4 melts to a run, 4 runs (399 to 400 atoms): 5,291 to 7,070 s each on 4 vCPUs (AMD EPYC).", "a learned potential's quench of 6 small cells in LAMMPS (78 atoms): 232 s on 4 vCPUs (AMD EPYC).", "r²SCAN-D3 relaxation, 6 runs (78 to 82 atoms): 100 to 365 s each on 16 vCPUs (AMD EPYC, Intel Xeon).", "r²SCAN-D3 single point, 6 runs (78 to 82 atoms): 10 to 20 s each on 16 vCPUs (AMD EPYC, Intel Xeon).", "HSE06 single point, 6 runs (78 to 82 atoms): 27 to 51 s each on 16 vCPUs (AMD EPYC, Intel Xeon)."]}